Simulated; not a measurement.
{"series": "Wet etching by HF₂⁻, with 3 further water molecules: Si–Cl, with OH or Cl on the centre", "what_changes": "the number of Cl groups on the centre", "about": "These values are gathered from the members' own records, and the series may have further members that aren't given here. A pair of members is compared in the methods that have both. The methods disagree on it if two put it in opposite orders, each by more than any stated margin, and it's otherwise too close to tell if one is within that margin. Signs are counted likewise. A percentage is null where the mean size is within the margin. Agreement between methods doesn't show that they're right.", "quantities": [{"quantity": "the free-energy barrier at 25 °C, in kJ/mol, as the largest rise from the separate reactants, their complex or an intermediate", "methods_and_checks": ["Each cluster is a free molecule, whose name gives the bond that breaks after a dash, or as atoms 1 and 2 of its SMILES, and one step's rate isn't a film's etch rate. The functionals' values are def2-TZVPD single points by PySCF 2.15.1, in SMD water unless another continuum is named, on B3LYP-D4's structures, which a learned potential proposed, and with B3LYP-D4's vibrations. Any CCSD(T) is Psi4 1.11's DLPNO, with MP2's correction to the basis limit and ωB97M-V's solvation. The separate reactants are the cluster alone, and the etchant with its waters, each at 1 mol/L but for water, which is pure. Every method's barrier is along the path whose top is the lowest found by ωB97M-V, though it may start from a minimum beside that path, and every method's highest free energy is on that same path, which needn't be the lowest by the other methods. These calculations missed their check against measurements. ωB97M-V's barriers are 13 kJ/mol (17%) off on average for molecules in water, and order 49 of 53 clearly different pairs rightly, but its differences are about as far off as the measured ones are large. Against films' etch rates it's 27 kJ/mol (30%) off for Si, Ge and their compounds, and 44 (54%) too low for metals' oxides. It orders only 24 of 35 clear pairs of films rightly, and wrongly makes nitride faster than silica in dilute HF, and Ge slower than Si in H₂O₂."], "members": [{"member": "Si(OH)₃–Cl", "note": "Associative.", "ωB97M-V": 35.2, "PBE0-D3(BJ)": 40.9, "r²SCAN-D4": 30.5, "LC-ωPBE-D3(BJ)": 48.0, "CCSD(T)": 42.7, "ωB97M-V in C-PCM": 28.7}, {"member": "SiCl(OH)₂–Cl", "note": "Associative.", "ωB97M-V": 41.2, "PBE0-D3(BJ)": 42.8, "r²SCAN-D4": 32.6, "LC-ωPBE-D3(BJ)": 49.8, "CCSD(T)": 50.0, "ωB97M-V in C-PCM": 34.3}, {"member": "SiCl₂(OH)–Cl", "note": "Associative.", "ωB97M-V": 40.2, "PBE0-D3(BJ)": 43.3, "r²SCAN-D4": 34.0, "LC-ωPBE-D3(BJ)": 50.5, "CCSD(T)": 48.9, "ωB97M-V in C-PCM": 32.0}, {"member": "SiCl₃–Cl", "note": "Associative.", "ωB97M-V": 51.4, "PBE0-D3(BJ)": 58.4, "r²SCAN-D4": 51.7, "LC-ωPBE-D3(BJ)": 60.4, "CCSD(T)": 58.3, "ωB97M-V in C-PCM": 50.4}], "agreement": {"margin": 4.0, "all methods": {"on_each_member's_sign": {"agree": 4, "disagree": 0}, "on_each_pair's_order": {"agree": 3, "disagree": 0, "too_close_to_tell": 3}}, "PBE0-D3(BJ) against ωB97M-V": {"on_each_member's_sign": {"agree": 4, "disagree": 0}, "on_each_pair's_order": {"agree": 3, "disagree": 0, "too_close_to_tell": 3}, "mean_difference": 4.35, "mean_absolute_difference_as_percent_of_the_mean_size": 10.4, "mean_absolute_difference_in_changes_between_members_as_percent_of_their_mean_size": 37.9}, "r²SCAN-D4 against ωB97M-V": {"on_each_member's_sign": {"agree": 4, "disagree": 0}, "on_each_pair's_order": {"agree": 3, "disagree": 0, "too_close_to_tell": 3}, "mean_difference": -4.8, "mean_absolute_difference_as_percent_of_the_mean_size": 11.8, "mean_absolute_difference_in_changes_between_members_as_percent_of_their_mean_size": 56.9}, "LC-ωPBE-D3(BJ) against ωB97M-V": {"on_each_member's_sign": {"agree": 4, "disagree": 0}, "on_each_pair's_order": {"agree": 3, "disagree": 0, "too_close_to_tell": 3}, "mean_difference": 10.2, "mean_absolute_difference_as_percent_of_the_mean_size": 24.2, "mean_absolute_difference_in_changes_between_members_as_percent_of_their_mean_size": 28.0}, "CCSD(T) against ωB97M-V": {"on_each_member's_sign": {"agree": 4, "disagree": 0}, "on_each_pair's_order": {"agree": 5, "disagree": 0, "too_close_to_tell": 1}, "mean_difference": 7.97, "mean_absolute_difference_as_percent_of_the_mean_size": 19.0, "mean_absolute_difference_in_changes_between_members_as_percent_of_their_mean_size": 13.9}, "ωB97M-V in C-PCM against ωB97M-V": {"on_each_member's_sign": {"agree": 4, "disagree": 0}, "on_each_pair's_order": {"agree": 4, "disagree": 0, "too_close_to_tell": 2}, "mean_difference": -5.65, "mean_absolute_difference_as_percent_of_the_mean_size": 13.5, "mean_absolute_difference_in_changes_between_members_as_percent_of_their_mean_size": 44.4}}}, {"quantity": "the path's highest free energy above the separate reactants at 25 °C, in kJ/mol", "methods_and_checks": ["Each cluster is a free molecule, whose name gives the bond that breaks after a dash, or as atoms 1 and 2 of its SMILES, and one step's rate isn't a film's etch rate. The functionals' values are def2-TZVPD single points by PySCF 2.15.1, in SMD water unless another continuum is named, on B3LYP-D4's structures, which a learned potential proposed, and with B3LYP-D4's vibrations. Any CCSD(T) is Psi4 1.11's DLPNO, with MP2's correction to the basis limit and ωB97M-V's solvation. The separate reactants are the cluster alone, and the etchant with its waters, each at 1 mol/L but for water, which is pure. Every method's barrier is along the path whose top is the lowest found by ωB97M-V, though it may start from a minimum beside that path, and every method's highest free energy is on that same path, which needn't be the lowest by the other methods. These calculations missed their check against measurements. ωB97M-V's barriers are 13 kJ/mol (17%) off on average for molecules in water, and order 49 of 53 clearly different pairs rightly, but its differences are about as far off as the measured ones are large. Against films' etch rates it's 27 kJ/mol (30%) off for Si, Ge and their compounds, and 44 (54%) too low for metals' oxides. It orders only 24 of 35 clear pairs of films rightly, and wrongly makes nitride faster than silica in dilute HF, and Ge slower than Si in H₂O₂."], "members": [{"member": "Si(OH)₃–Cl", "ωB97M-V": 35.2, "PBE0-D3(BJ)": 40.9, "r²SCAN-D4": 30.5, "LC-ωPBE-D3(BJ)": 48.0, "CCSD(T)": 42.7, "ωB97M-V in C-PCM": 28.7}, {"member": "SiCl(OH)₂–Cl", "ωB97M-V": 41.2, "PBE0-D3(BJ)": 42.8, "r²SCAN-D4": 32.6, "LC-ωPBE-D3(BJ)": 49.8, "CCSD(T)": 50.0, "ωB97M-V in C-PCM": 34.3}, {"member": "SiCl₂(OH)–Cl", "ωB97M-V": 40.2, "PBE0-D3(BJ)": 43.3, "r²SCAN-D4": 34.0, "LC-ωPBE-D3(BJ)": 50.5, "CCSD(T)": 48.9, "ωB97M-V in C-PCM": 32.0}, {"member": "SiCl₃–Cl", "ωB97M-V": 51.4, "PBE0-D3(BJ)": 58.4, "r²SCAN-D4": 51.7, "LC-ωPBE-D3(BJ)": 60.4, "CCSD(T)": 58.3, "ωB97M-V in C-PCM": 50.4}], "agreement": {"margin": 4.0, "all methods": {"on_each_member's_sign": {"agree": 4, "disagree": 0}, "on_each_pair's_order": {"agree": 3, "disagree": 0, "too_close_to_tell": 3}}, "PBE0-D3(BJ) against ωB97M-V": {"on_each_member's_sign": {"agree": 4, "disagree": 0}, "on_each_pair's_order": {"agree": 3, "disagree": 0, "too_close_to_tell": 3}, "mean_difference": 4.35, "mean_absolute_difference_as_percent_of_the_mean_size": 10.4, "mean_absolute_difference_in_changes_between_members_as_percent_of_their_mean_size": 37.9}, "r²SCAN-D4 against ωB97M-V": {"on_each_member's_sign": {"agree": 4, "disagree": 0}, "on_each_pair's_order": {"agree": 3, "disagree": 0, "too_close_to_tell": 3}, "mean_difference": -4.8, "mean_absolute_difference_as_percent_of_the_mean_size": 11.8, "mean_absolute_difference_in_changes_between_members_as_percent_of_their_mean_size": 56.9}, "LC-ωPBE-D3(BJ) against ωB97M-V": {"on_each_member's_sign": {"agree": 4, "disagree": 0}, "on_each_pair's_order": {"agree": 3, "disagree": 0, "too_close_to_tell": 3}, "mean_difference": 10.2, "mean_absolute_difference_as_percent_of_the_mean_size": 24.2, "mean_absolute_difference_in_changes_between_members_as_percent_of_their_mean_size": 28.0}, "CCSD(T) against ωB97M-V": {"on_each_member's_sign": {"agree": 4, "disagree": 0}, "on_each_pair's_order": {"agree": 5, "disagree": 0, "too_close_to_tell": 1}, "mean_difference": 7.97, "mean_absolute_difference_as_percent_of_the_mean_size": 19.0, "mean_absolute_difference_in_changes_between_members_as_percent_of_their_mean_size": 13.9}, "ωB97M-V in C-PCM against ωB97M-V": {"on_each_member's_sign": {"agree": 4, "disagree": 0}, "on_each_pair's_order": {"agree": 4, "disagree": 0, "too_close_to_tell": 2}, "mean_difference": -5.65, "mean_absolute_difference_as_percent_of_the_mean_size": 13.5, "mean_absolute_difference_in_changes_between_members_as_percent_of_their_mean_size": 44.4}}}]}